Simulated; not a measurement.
{"series": "Pairs of an interstitial F with a defect on a site of C in 4H-SiC, at the charge +1", "what_changes": "the partner", "about": "These values are gathered from the members' own records, and the series may have further members that aren't given here. A pair of members is compared in the methods that have both. The methods disagree on it if two put it in opposite orders, each by more than any stated margin, and it's otherwise too close to tell if one is within that margin. Signs are counted likewise. A percentage is null where the mean size is within the margin. Agreement between methods doesn't show that they're right.", "quantities": [{"quantity": "the relaxation volume with the Fermi level tied to the conduction band's edge, in Å³", "methods_and_checks": ["Plane-wave PAW DFT, from supercells' stresses, with each method on its own lattice. Against measurements, and as a share of their mean size, HSE06 missed the volumes of 12 dopants in Si, Ge, GaAs and diamond by 20% on average, the pressure shifts of 16 levels in Si, Ge, GaAs and InP by 19%, and the traceless dipoles of 6 defects in Si and diamond by 26%, with every clear sign right. Most of those levels' shifts are largely the band's own. No other host was checked, and so no oxide or nitride."], "members": [{"member": "B on a site of C", "HSE06": 13.9, "DD-r²SCAN": 13.9, "r²SCAN": 14.2}, {"member": "Cl on a site of C", "HSE06": 19.3, "DD-r²SCAN": 19.5, "r²SCAN": 19.8}, {"member": "F on a site of C", "HSE06": 11.3, "DD-r²SCAN": 11.3, "r²SCAN": 11.6}, {"member": "O on a site of C", "HSE06": 9.9, "DD-r²SCAN": 9.9, "r²SCAN": 10.1}, {"member": "S on a site of C", "HSE06": 17.5, "DD-r²SCAN": 17.8, "r²SCAN": 18.1}, {"member": "Si on a site of C", "HSE06": 22.6, "DD-r²SCAN": 22.8, "r²SCAN": 23.2}], "agreement": {"margin": 0.7, "all methods": {"on_each_member's_sign": {"agree": 6, "disagree": 0}, "on_each_pair's_order": {"agree": 15, "disagree": 0}}, "DD-r²SCAN against HSE06": {"on_each_member's_sign": {"agree": 6, "disagree": 0}, "on_each_pair's_order": {"agree": 15, "disagree": 0}, "mean_difference": 0.117, "mean_absolute_difference_as_percent_of_the_mean_size": 0.7, "mean_absolute_difference_in_changes_between_members_as_percent_of_their_mean_size": 2.5}, "r²SCAN against HSE06": {"on_each_member's_sign": {"agree": 6, "disagree": 0}, "on_each_pair's_order": {"agree": 15, "disagree": 0}, "mean_difference": 0.417, "mean_absolute_difference_as_percent_of_the_mean_size": 2.6, "mean_absolute_difference_in_changes_between_members_as_percent_of_their_mean_size": 3.4}}}]}